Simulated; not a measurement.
{"material": "Fdd2 Ag₂O₃(010) on Fm-3m LiI(110)", "family": "junctions of semiconductors and insulators", "design": {"substrate": "LiI", "film": "Ag2O3", "fit": 1}, "method": "One abrupt interface between two stoichiometric slabs in vacuum, at 0 K, with the film strained to the substrate. Indices are on the axes of each space group's standard setting. Each crystal was relaxed beforehand in r²SCAN+rVV10 in VASP. The learned potential PET-MAD ranked its faces and endings, and with D3 chose the arrangement, and but for magnetic metals and some other magnets set the film's thinning and inner displacements and each slab's far face, which DFT holds as they are. r²SCAN+rVV10 in our DFT code (PAW, 480 eV, dipole correction) relaxed up to 6 Å on each side of the interface, and the same atoms of each slab alone, for up to three pairs of endings. The values are those of the pair with the highest work of separation less the cost of its two cuts, which is the potential's less what the bare slabs gain in DFT. Band edges are those of the unstrained bulk crystals in HSE06, plus any spin–orbit shift from r²SCAN in VASP, lined up by the atoms' potentials in each slab's middle, and followed to the interface along any field there.", "check_against_measurements": {"summary": "The valence offsets were compared with published measurements on 103 pairs, whatever face was measured, and the conduction offsets on 40, many of them derived from measured gaps. They were 0.91 and 0.93 eV off (root mean square). Half of the valence offsets were within 0.38 eV, but 19 missed by over 1 eV, and the worst by 3.9 eV. Sorted afterwards, those with a face that is said to be made neutral by a partly filled plane, or with a warning of a field, did no better than predicting no change, and those with a gap of over 6 eV were about 1.2 eV off. The work and the dipole are unchecked. About a fifth of the library was added after this comparison: most of its magnets, ordered alloys and semimetals, every crystal of over 24 atoms, and those with Pr, Nd or a noble gas.", "properties": {"valence offset": {"bar": "missed, with a mean error in a change of 0.92 eV, against a bar of 0.35 and 1.76 for predicting no change", "least_change_taken_as_resolved": "0.95 eV"}, "conduction offset": {"bar": "missed, with a mean error in a change of 0.70 eV, against a bar of 0.35 and 1.42 for predicting no change", "least_change_taken_as_resolved": "0.95 eV"}}}, "known_limit": "Our DFT code often warns that a k-mesh, which is shifted off Γ, lacks the crystal's symmetry. For 107 bulk crystals with that warning, the HSE06 gaps were within 0.1 eV of VASP's. Its effect on the slabs is untested.", "warnings": ["Nothing tests how far the two crystals would react in time, or whether this interface could be grown. Other faces, endings or oxygen contents can give very different values."], "caution": "Some of these results are doubtful; see the notes after them.", "substrate": {"formula": "LiI", "space_group": "Fm-3m", "lattice_lengths_A": [5.97, 5.97, 5.97], "face": "(110)", "cells_in_the_ending": 1, "outer_planes_before_relaxing": "LiI, LiI at 2.1 Å", "on_the_relaxed_bare_face": "each element's outermost atom lies at a depth of 0.0 Å for I and 0.4 Å for Li", "hse06_gap_eV": 4.96, "r2scan_rvv10_gap_without_spin_orbit_coupling_eV": 4.96, "spin_orbit_coupling_included": true, "bare_ionisation_energy_eV": 6.29, "bare_electron_affinity_eV": 1.33}, "film": {"formula": "Ag2O3", "space_group": "Fdd2", "lattice_lengths_A": [10.478, 12.9, 3.621], "face": "(010)", "cells_in_the_ending": 1, "outer_planes_before_relaxing": "O, Ag at 0.5 Å, O at 1.1 Å, Ag at 1.7 Å", "on_the_relaxed_bare_face": "each element's outermost atom lies at a depth of 0.0 Å for O and 0.5 Å for Ag", "note": "The lattice lengths are the unstrained crystal's, and the bare levels the strained film's.", "hse06_gap_eV": 1.7, "r2scan_rvv10_gap_without_spin_orbit_coupling_eV": 0.71, "spin_orbit_coupling_included": true, "bare_ionisation_energy_eV": 7.59, "bare_electron_affinity_eV": 5.89}, "fit": "4 cells of Ag₂O₃(010) on 3 of LiI(110), with [001] along [1-1-2], in 75.6 Å² and 194 atoms; the film is strained by +1.0% and −1.3% in the plane and −0.1% along its normal", "values": {"valence_offset_eV": -0.54, "conduction_offset_eV": -3.8, "work_of_separation_J_per_m2": 1.25, "shortest_distance_across_A": 1.88, "interface_dipole_eV": 0.76, "alignment": "staggered (type II), with the lower conduction edge in Ag₂O₃ and the higher valence edge in LiI"}, "standard_errors": {}, "definitions": {"valence_offset_eV": "The film's valence edge less the substrate's.", "conduction_offset_eV": "The film's conduction edge less the substrate's.", "work_of_separation_J_per_m2": "The energy to part the interface into two relaxed slabs, with the film still strained.", "shortest_distance_across_A": "The shortest distance between an atom of the substrate and one of the film.", "interface_dipole_eV": "How far joining raises the film's levels against the substrate's, from where a common vacuum level puts them."}, "search": ["the learned potential PET-MAD, with D3's dispersion, relaxed 32 placings, and has a work of separation of 1.38 J/m² for this one", "LiI ends, before relaxing and in one cell of its face, in LiI, LiI at 2.1 Å", "Ag₂O₃ ends, before relaxing and in one cell of its face, in O, Ag at 0.5 Å, O at 1.1 Å, Ag at 1.7 Å"], "other_endings": [], "bonding": "shortest distance across 1.88 Å (O–Li, the film's atom first); contacts within 1.17 times their covalent radii and 0.7 Å of both atoms' shortest: O–Li 9.3 per nm² at 1.88–1.98 Å, O–I 1.3 per nm² at 1.96 Å, Ag–I 4.0 per nm² at 2.61–2.69 Å", "structure": {"cell_A": [[4.222, 5.97, 0.0], [-8.443, 5.97, 0.0], [0.0, 0.0, 53.76]], "symbols": "Li I Li I Li I Li I Li I Li I Li I Li I Li I Li I Li I Li I Li I Li I Li I Li I Li I Li I Li I Li I Li I Li I Li I Li I Li I Li I Li I O Ag O Ag O O Ag O Ag O O Ag O Ag O O Ag O Ag O O Ag O Ag O O Ag O Ag O O Ag O Ag O O Ag O Ag O O Ag O Ag O O Ag O Ag O O Ag O Ag O O Ag O Ag O O Ag O Ag O O Ag O Ag O O Ag O Ag O O Ag O Ag O O Ag O Ag O O Ag O Ag O O Ag O Ag O O Ag O Ag O O Ag O Ag O O Ag O Ag O O Ag O Ag O O Ag O Ag O O Ag O Ag O O Ag O Ag O O Ag O Ag O O Ag O Ag O", "substrate_atoms": 54, "positions_from_the_learned_potential_A": [[-4.22, 5.98, 7.25], [-4.21, 8.96, 6.82], [-2.1, 8.96, 8.75], [-2.11, 5.97, 9.03], [-4.22, 5.97, 11.16], [-4.22, 8.95, 11.08], [-2.11, 8.96, 13.16], [-2.11, 5.97, 13.16], [-4.22, 5.97, 15.27], [-4.22, 8.96, 15.27], [-2.11, 8.96, 17.38], [-2.11, 5.97, 17.38], [-4.1, 5.92, 19.68], [-4.23, 8.93, 19.44], [-2.11, 8.81, 21.36], [-2.06, 6.03, 21.66], [-4.77, 6.2, 24.59], [-3.95, 9.58, 23.75], [0.0, 0.01, 7.25], [0.01, 2.99, 6.82], [-6.32, 8.96, 8.75], [-6.33, 5.97, 9.03], [0.0, 0.0, 11.16], [-0.0, 2.98, 11.08], [-6.33, 8.96, 13.16], [-6.33, 5.97, 13.16], [-8.44, 5.97, 15.27], [-0.0, 2.99, 15.27], [2.11, 2.99, 17.38], [-6.33, 5.97, 17.38], [4.15, 6.0, 19.63], [0.0, 3.02, 19.46], [-6.3, 8.71, 21.29], [-6.35, 5.85, 21.44], [-1.55, 1.36, 24.71], [0.45, 2.7, 23.45], [0.0, 5.98, 7.25], [-4.21, 2.99, 6.82], [-2.1, 2.99, 8.75], [2.11, 5.97, 9.03], [0.0, 5.97, 11.16], [-0.0, 8.95, 11.08], [-2.11, 2.99, 13.16], [2.11, 5.97, 13.16], [0.0, 5.97, 15.27], [-4.22, 2.99, 15.27], [-2.11, 2.99, 17.38], [2.11, 5.97, 17.38], [0.02, 6.01, 19.79], [-4.19, 2.98, 19.41], [-2.11, 3.02, 21.5], [2.13, 6.03, 21.65], [0.5, 5.22, 24.9], [-4.28, 3.3, 23.31], [0.73, 7.47, 46.94], [-1.63, 1.89, 46.46], [-5.0, 3.79, 46.17], [-0.34, 7.97, 45.36], [-2.19, 3.07, 44.78], [-1.6, 8.35, 43.76], [-0.87, 2.84, 43.28], [0.87, 7.65, 42.66], [-3.09, 4.43, 42.07], [0.24, 2.56, 41.61], [-2.4, 3.31, 40.51], [-0.45, 3.7, 40.06], [-1.77, 8.43, 39.45], [-3.5, 3.61, 38.85], [1.02, 7.61, 38.39], [-4.78, 3.87, 37.29], [-1.92, 1.37, 36.83], [-2.3, 3.21, 36.24], [-4.14, 2.95, 35.62], [-0.82, 1.07, 35.16], [0.76, 7.79, 34.07], [-1.51, 2.21, 33.62], [-4.93, 3.95, 33.01], [-0.34, 8.09, 32.4], [-2.14, 3.13, 31.95], [-1.62, 8.35, 30.85], [-0.88, 2.85, 30.38], [0.85, 7.66, 29.79], [-3.11, 4.42, 29.16], [0.18, 2.58, 28.69], [-2.47, 3.3, 27.6], [-0.53, 3.68, 27.12], [-1.95, 8.35, 26.41], [-3.57, 3.32, 25.81], [0.94, 7.3, 25.42], [-6.65, 5.97, 46.94], [-4.79, 6.37, 46.46], [0.28, 2.3, 46.17], [-7.73, 6.48, 45.36], [-5.35, 7.54, 44.78], [-0.55, 0.88, 43.76], [-4.03, 7.31, 43.28], [-6.52, 6.16, 42.66], [-6.26, 8.91, 42.07], [-2.93, 7.04, 41.61], [-5.57, 7.79, 40.51], [-3.62, 8.18, 40.06], [-0.71, 0.97, 39.45], [-6.67, 8.09, 38.85], [-6.37, 6.11, 38.39], [0.49, 2.38, 37.29], [-5.09, 5.85, 36.83], [-5.46, 7.69, 36.24], [-7.31, 7.43, 35.62], [-3.99, 5.55, 35.16], [-6.62, 6.3, 34.07], [-4.67, 6.69, 33.62], [0.34, 2.46, 33.01], [-7.73, 6.6, 32.4], [-5.31, 7.61, 31.95], [-0.56, 0.89, 30.85], [-4.04, 7.33, 30.38], [-6.47, 6.2, 29.82], [-6.32, 8.89, 29.16], [-2.97, 7.06, 28.69], [-5.71, 7.81, 27.56], [-3.77, 8.13, 27.05], [-0.82, 0.92, 26.36], [-6.88, 7.96, 25.85], [-6.48, 6.05, 25.44], [-1.38, 4.48, 46.94], [0.48, 4.88, 46.46], [-2.89, 6.78, 46.17], [-2.45, 4.98, 45.36], [-0.08, 6.05, 44.78], [-3.71, 5.36, 43.76], [1.24, 5.82, 43.28], [-1.24, 4.67, 42.66], [-0.98, 7.42, 42.07], [2.35, 5.55, 41.61], [-0.29, 6.3, 40.51], [1.66, 6.69, 40.06], [-3.88, 5.45, 39.45], [-1.39, 6.6, 38.85], [-1.09, 4.62, 38.39], [-2.67, 6.86, 37.29], [0.19, 4.36, 36.83], [-0.19, 6.2, 36.24], [-2.03, 5.94, 35.62], [1.29, 4.06, 35.16], [-1.35, 4.81, 34.07], [0.6, 5.19, 33.62], [-2.82, 6.94, 33.01], [-2.45, 5.1, 32.4], [-0.03, 6.11, 31.95], [-3.73, 5.37, 30.85], [1.26, 5.84, 30.4], [-1.26, 4.68, 29.77], [-1.01, 7.41, 29.18], [2.38, 5.57, 28.74], [-0.32, 6.29, 27.67], [1.61, 6.67, 27.18], [-3.93, 5.29, 26.09], [-1.73, 6.41, 26.09], [-1.2, 4.6, 25.5], [-4.54, 8.96, 46.94], [-2.68, 9.35, 46.46], [2.39, 5.29, 46.17], [-5.62, 9.46, 45.36], [-3.24, 10.53, 44.78], [1.56, 3.87, 43.76], [-1.92, 10.3, 43.28], [-4.41, 9.15, 42.66], [-8.37, 5.92, 42.07], [-5.04, 4.06, 41.61], [-3.46, 10.78, 40.51], [-5.73, 5.19, 40.06], [1.4, 3.95, 39.45], [-4.56, 11.07, 38.85], [-4.26, 9.1, 38.39], [2.6, 5.37, 37.29], [-2.98, 8.84, 36.83], [-3.35, 10.67, 36.24], [-5.2, 10.42, 35.62], [-1.88, 8.53, 35.16], [-4.51, 9.28, 34.07], [-2.56, 9.67, 33.62], [2.45, 5.45, 33.01], [-5.62, 9.58, 32.4], [-3.2, 10.59, 31.95], [1.55, 3.87, 30.85], [-6.13, 4.35, 30.38], [-4.45, 9.14, 29.74], [-8.31, 5.92, 29.19], [-5.04, 4.08, 28.67], [-3.37, 10.74, 27.71], [-5.74, 5.13, 27.04], [1.32, 3.96, 26.25], [-5.01, 10.65, 26.35], [-4.4, 8.1, 24.97]], "relaxed_positions_A": [[-4.22, 5.98, 7.25], [-4.21, 8.96, 6.82], [-2.1, 8.96, 8.75], [-2.11, 5.97, 9.03], [-4.22, 5.97, 11.16], [-4.22, 8.95, 11.08], [-2.11, 8.96, 13.16], [-2.11, 5.97, 13.16], [-4.22, 5.97, 15.27], [-4.22, 8.96, 15.27], [-2.11, 8.96, 17.38], [-2.11, 5.97, 17.38], [-4.15, 5.96, 19.62], [-4.24, 8.95, 19.47], [-2.09, 8.9, 21.28], [-2.07, 6.1, 21.69], [-4.78, 6.05, 24.62], [-4.02, 9.37, 23.75], [0.0, 0.01, 7.25], [0.01, 2.99, 6.82], [-6.32, 8.96, 8.75], [-6.33, 5.97, 9.03], [0.0, 0.0, 11.16], [-0.0, 2.98, 11.08], [-6.33, 8.96, 13.16], [-6.33, 5.97, 13.16], [-8.44, 5.97, 15.27], [0.0, 2.99, 15.27], [2.11, 2.99, 17.38], [-6.33, 5.97, 17.38], [4.18, 6.0, 19.61], [-0.01, 3.02, 19.54], [-6.27, 8.99, 21.38], [-6.33, 5.87, 21.47], [-1.71, 1.45, 24.72], [0.44, 2.59, 23.55], [0.0, 5.98, 7.25], [-4.21, 2.99, 6.82], [-2.1, 2.99, 8.75], [2.11, 5.97, 9.03], [0.0, 5.97, 11.16], [-0.0, 8.95, 11.08], [-2.11, 2.99, 13.16], [2.11, 5.97, 13.16], [0.0, 5.97, 15.27], [-4.22, 2.99, 15.27], [-2.11, 2.99, 17.38], [2.11, 5.97, 17.38], [0.02, 6.0, 19.72], [-4.16, 2.97, 19.44], [-2.14, 3.17, 21.45], [2.11, 5.99, 21.77], [0.56, 5.08, 24.91], [-4.29, 3.38, 23.38], [0.72, 7.45, 46.93], [-1.64, 1.87, 46.45], [-5.01, 3.77, 46.16], [-0.35, 7.95, 45.35], [-2.2, 3.05, 44.77], [-1.61, 8.33, 43.76], [-0.88, 2.82, 43.27], [0.86, 7.63, 42.65], [-3.1, 4.41, 42.06], [0.23, 2.54, 41.6], [-2.41, 3.29, 40.5], [-0.46, 3.68, 40.05], [-1.78, 8.41, 39.44], [-3.51, 3.59, 38.84], [1.01, 7.59, 38.38], [-4.79, 3.85, 37.28], [-1.93, 1.35, 36.82], [-2.31, 3.19, 36.23], [-4.15, 2.93, 35.61], [-0.83, 1.05, 35.15], [0.75, 7.77, 34.06], [-1.51, 2.19, 33.61], [-4.94, 3.94, 33.0], [-0.35, 8.07, 32.39], [-2.15, 3.11, 31.94], [-1.63, 8.33, 30.84], [-0.9, 2.81, 30.37], [0.82, 7.62, 29.79], [-3.14, 4.39, 29.17], [0.19, 2.56, 28.68], [-2.49, 3.26, 27.64], [-0.55, 3.64, 27.11], [-1.92, 8.35, 26.49], [-3.61, 3.32, 25.9], [0.79, 7.28, 25.49], [-6.66, 5.95, 46.93], [-4.8, 6.35, 46.45], [0.27, 2.28, 46.16], [-7.74, 6.46, 45.35], [-5.36, 7.53, 44.77], [-0.56, 0.86, 43.76], [-4.04, 7.3, 43.27], [-6.53, 6.14, 42.65], [-6.27, 8.89, 42.06], [-2.94, 7.02, 41.6], [-5.58, 7.77, 40.5], [-3.63, 8.16, 40.05], [-0.72, 0.95, 39.44], [-6.68, 8.07, 38.84], [-6.37, 6.1, 38.38], [0.48, 2.36, 37.28], [-5.1, 5.83, 36.82], [-5.47, 7.67, 36.23], [-7.32, 7.41, 35.61], [-4.0, 5.53, 35.15], [-6.63, 6.28, 34.06], [-4.68, 6.67, 33.61], [0.33, 2.44, 33.0], [-7.73, 6.58, 32.39], [-5.32, 7.59, 31.94], [-0.57, 0.87, 30.84], [-4.07, 7.3, 30.37], [-6.53, 6.14, 29.78], [-6.32, 8.88, 29.16], [-2.98, 7.05, 28.71], [-5.67, 7.79, 27.59], [-3.76, 8.16, 27.09], [-0.93, 1.05, 26.38], [-6.8, 8.02, 25.89], [-6.49, 6.07, 25.49], [-1.39, 4.46, 46.93], [0.48, 4.86, 46.45], [-2.9, 6.76, 46.16], [-2.46, 4.96, 45.35], [-0.08, 6.03, 44.77], [-3.72, 5.34, 43.76], [1.23, 5.8, 43.27], [-1.25, 4.65, 42.65], [-0.99, 7.4, 42.06], [2.34, 5.53, 41.6], [-0.3, 6.28, 40.5], [1.65, 6.67, 40.05], [-3.89, 5.43, 39.44], [-1.4, 6.58, 38.84], [-1.1, 4.6, 38.38], [-2.68, 6.84, 37.28], [0.18, 4.34, 36.82], [-0.19, 6.18, 36.23], [-2.04, 5.92, 35.61], [1.28, 4.04, 35.15], [-1.36, 4.79, 34.06], [0.6, 5.17, 33.61], [-2.83, 6.92, 33.0], [-2.46, 5.08, 32.39], [-0.04, 6.1, 31.94], [-3.74, 5.35, 30.84], [1.24, 5.81, 30.39], [-1.29, 4.63, 29.78], [-1.03, 7.36, 29.2], [2.35, 5.54, 28.73], [-0.38, 6.19, 27.72], [1.55, 6.58, 27.18], [-3.93, 5.28, 26.21], [-1.66, 6.45, 26.06], [-1.2, 4.62, 25.5], [-4.55, 8.94, 46.93], [-2.69, 9.33, 46.45], [2.38, 5.27, 46.16], [-5.63, 9.44, 45.35], [-3.25, 10.51, 44.77], [1.55, 3.85, 43.76], [-1.93, 10.28, 43.27], [-4.41, 9.13, 42.65], [-8.38, 5.9, 42.06], [-5.05, 4.04, 41.6], [-3.47, 10.76, 40.5], [-5.74, 5.17, 40.05], [1.39, 3.94, 39.44], [-4.57, 11.05, 38.84], [-4.26, 9.08, 38.38], [2.6, 5.35, 37.28], [-2.99, 8.82, 36.82], [-3.36, 10.66, 36.23], [-5.21, 10.4, 35.61], [-1.88, 8.51, 35.15], [-4.52, 9.26, 34.06], [-2.57, 9.65, 33.61], [2.44, 5.43, 33.0], [-5.62, 9.56, 32.39], [-3.21, 10.57, 31.94], [1.54, 3.85, 30.84], [-6.16, 4.31, 30.36], [-4.47, 9.11, 29.75], [-8.37, 5.86, 29.17], [-5.06, 4.05, 28.68], [-3.44, 10.7, 27.66], [-5.78, 5.12, 27.11], [1.31, 3.96, 26.36], [-4.55, 11.08, 25.68], [-4.26, 7.88, 24.99]], "largest_force_eV_per_A": 0.046}, "notes_on_the_results": {"warnings": ["The joined cell has rearranged, moving an atom of Li in LiI by 2.5 Å and an atom of O in Ag₂O₃ by 1.3 Å, and another search could end elsewhere.", "The crystals have begun to react or mix, and the values include that. These atoms have lost at least half of their shortest bonds to their own crystal, and are bonded to the other: 1 Li of LiI (from I to O) and 1 O of Ag₂O₃ (from Ag to Li)."]}, "run_times": ["structure search with the learned potential PET-MAD and D3 (194 atoms): 510 s on 16 vCPUs (AMD EPYC).", "r²SCAN+rVV10 potentials and edges of a bulk crystal in our DFT code, 2 runs (2 to 10 atoms): 4 to 10 s each on 16 vCPUs (AMD EPYC, Intel Xeon).", "HSE06 band edges of a bulk crystal in our DFT code, 2 runs (2 to 10 atoms): 6 to 29 s each on 16 vCPUs (AMD EPYC, Intel Xeon).", "r²SCAN+rVV10 relaxation of a slab in our DFT code, 3 runs (54 to 194 atoms): 39 to 1,011 s each on 16 vCPUs (Intel Xeon).", "r²SCAN+rVV10 single point of a slab in our DFT code, 3 runs (54 to 194 atoms): 17 to 593 s each on 16 vCPUs (AMD EPYC, Intel Xeon)."]}